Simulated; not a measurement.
{"material": "P6₃/mmc K₃Sb(10-11) on Fd-3m C(110)", "family": "junctions of semiconductors and insulators", "design": {"substrate": "C", "film": "K3Sb", "fit": 1}, "method": "One abrupt interface between two stoichiometric slabs in vacuum, at 0 K, with the film strained to the substrate. Indices are on the axes of each space group's standard setting. Each crystal was relaxed beforehand in r²SCAN+rVV10 in VASP. The learned potential PET-MAD ranked its faces and endings, and with D3 chose the arrangement, and but for magnetic metals and some other magnets set the film's thinning and inner displacements and each slab's far face, which DFT holds as they are. r²SCAN+rVV10 in our DFT code (PAW, 480 eV, dipole correction) relaxed up to 6 Å on each side of the interface, and the same atoms of each slab alone, for up to three pairs of endings. The values are those of the pair with the highest work of separation less the cost of its two cuts, which is the potential's less what the bare slabs gain in DFT. A bare slab of diamond, Si, Ge or SiC is then run again, as a single point, from alternating spins on its atoms that lack a fourth neighbour. If that lowers it by over 0.02 J/m², the joined cell is run from the same start. A cell that spin lowers by over 0.005 J/m², and leaves with a force of over 0.3 eV/Å, is relaxed again with it, and each cell's lowest state counts. That is done for the first pair of endings, and for any other that trails it by less than the first's bare slabs gain plus 0.15 J/m², and their ranking then counts each joined cell's gain too. Band edges are those of the unstrained bulk crystals in HSE06, plus any spin–orbit shift, lined up by the atoms' potentials in each slab's middle, and followed to the interface along any field there. The spin–orbit shifts of K₃Sb are from r²SCAN in VASP.", "check_against_measurements": {"summary": "The valence offsets were compared with published measurements on 103 pairs, whatever face was measured, and the conduction offsets on 40, many of them derived from measured gaps. They were 0.91 and 0.93 eV off (root mean square). Half of the valence offsets were within 0.38 eV, but 19 missed by over 1 eV, and the worst by 3.9 eV. Sorted afterwards, those with a face that is said to be made neutral by a partly filled plane, or with a warning of a field, did no better than predicting no change, and those with a gap of over 6 eV were about 1.2 eV off. The work and the dipole are unchecked. About a fifth of the library was added after this comparison: most of its magnets, ordered alloys and semimetals, every crystal of over 24 atoms, and those with Pr, Nd or a noble gas.", "properties": {"valence offset": {"bar": "missed, with a mean error in a change of 0.92 eV, against a bar of 0.35 and 1.76 for predicting no change", "least_change_taken_as_resolved": "0.95 eV"}, "conduction offset": {"bar": "missed, with a mean error in a change of 0.70 eV, against a bar of 0.35 and 1.42 for predicting no change", "least_change_taken_as_resolved": "0.95 eV"}}}, "known_limit": "Our DFT code often warns that a k-mesh, which is shifted off Γ, lacks the crystal's symmetry. For 107 bulk crystals with that warning, the HSE06 gaps were within 0.1 eV of VASP's. Its effect on the slabs is untested.", "warnings": ["Nothing tests how far the two crystals would react in time, or whether this interface could be grown. Other faces, endings or oxygen contents can give very different values."], "caution": "Some of these results are doubtful; see the notes after them.", "substrate": {"formula": "C", "space_group": "Fd-3m", "lattice_lengths_A": [3.559, 3.559, 3.559], "face": "(110)", "cells_in_the_ending": 1, "outer_planes_before_relaxing": "C₂, C₂ at 1.3 Å, C₂ at 2.5 Å", "hse06_gap_eV": 5.3, "r2scan_rvv10_gap_without_spin_orbit_coupling_eV": 4.34, "spin_orbit_coupling_included": false, "bare_ionisation_energy_eV": 6.65, "bare_electron_affinity_eV": 1.35}, "film": {"formula": "K3Sb", "space_group": "P6_3/mmc", "lattice_lengths_A": [6.03, 6.03, 10.693], "face": "(10-11)", "cells_in_the_ending": 1, "outer_planes_before_relaxing": "K, K₂ at 0.8 Å, Sb at 1.6 Å, Sb at 2.3 Å", "on_the_relaxed_bare_face": "each element's outermost atom lies at a depth of 0.0 Å for K and 1.5 Å for Sb", "note": "The lattice lengths are the unstrained crystal's, and the bare levels the strained film's.", "hse06_gap_eV": 0.87, "r2scan_rvv10_gap_without_spin_orbit_coupling_eV": 0.79, "spin_orbit_coupling_included": true, "bare_ionisation_energy_eV": 2.5, "bare_electron_affinity_eV": 1.63}, "fit": "1 cell of K₃Sb(10-11) on 8 of C(110), with [1-210] along [1-1-1], in 71.6 Å² and 232 atoms; the film is strained by +4.9% and −4.8% in the plane and +0.1% along its normal", "values": {"valence_offset_eV": null, "conduction_offset_eV": null, "work_of_separation_J_per_m2": null, "shortest_distance_across_A": null, "interface_dipole_eV": null, "alignment": null}, "standard_errors": {}, "definitions": {"valence_offset_eV": "The film's valence edge less the substrate's.", "conduction_offset_eV": "The film's conduction edge less the substrate's.", "work_of_separation_J_per_m2": "The energy to part the interface into two relaxed slabs, with the film still strained.", "shortest_distance_across_A": "The shortest distance between an atom of the substrate and one of the film.", "interface_dipole_eV": "How far joining raises the film's levels against the substrate's, from where a common vacuum level puts them."}, "search": ["C ends, before relaxing and in one cell of its face, in C₂, C₂ at 1.3 Å, C₂ at 2.5 Å", "K₃Sb ends, before relaxing and in one cell of its face, in K, K₂ at 0.8 Å, Sb at 1.6 Å, Sb at 2.3 Å", "the far face of C, away from the interface, is capped with hydrogen, which the count of atoms includes"], "other_endings": [], "bonding": null, "structure": {"cell_A": [[5.033, 3.559, 0.0], [-5.033, 10.676, 0.0], [0.0, 0.0, 51.2]], "symbols": "C C C C C C C C C C C C C C C C C C C C C C H H C C C C C C C C C C C C C C C C C C C C C C H H C C C C C C C C C C C C C C C C C C C C C C H H C C C C C C C C C C C C C C C C C C C C C C H H C C C C C C C C C C C C C C C C C C C C C C H H C C C C C C C C C C C C C C C C C C C C C C H H C C C C C C C C C C C C C C C C C C C C C C H H C C C C C C C C C C C C C C C C C C C C C C H H K K K Sb Sb K K K K K K Sb Sb K K K K K K Sb Sb K K K K K K Sb Sb K K K K K K Sb Sb K K K", "substrate_atoms": 192, "positions_from_the_learned_potential_A": [[-1.26, 9.77, 7.46], [-2.52, 8.91, 7.46], [-2.52, 8.0, 8.68], [-1.26, 7.12, 8.68], [-1.26, 9.79, 9.94], [-2.52, 8.9, 9.94], [-2.52, 8.01, 11.19], [-1.26, 7.12, 11.19], [-1.26, 9.79, 12.45], [-2.52, 8.9, 12.45], [-2.52, 8.01, 13.71], [-1.26, 7.12, 13.71], [-1.26, 9.79, 14.97], [-2.52, 8.9, 14.97], [-2.52, 8.01, 16.23], [-1.26, 7.12, 16.23], [-1.26, 9.79, 17.48], [-2.52, 8.9, 17.48], [-2.52, 7.97, 18.77], [-1.26, 7.15, 18.77], [-1.26, 9.7, 19.87], [-2.52, 9.01, 19.83], [-1.26, 10.37, 6.54], [-2.52, 8.31, 6.54], [-1.26, 13.33, 7.46], [2.52, 1.8, 7.46], [-2.52, 11.56, 8.68], [-1.26, 10.68, 8.68], [-1.26, 13.35, 9.94], [-2.52, 12.45, 9.94], [-2.52, 11.57, 11.19], [-1.26, 10.68, 11.19], [3.77, 2.67, 12.45], [2.52, 1.78, 12.45], [-2.52, 11.57, 13.71], [-1.26, 10.68, 13.71], [3.77, 2.67, 14.97], [2.52, 1.78, 14.97], [-2.52, 11.57, 16.23], [-1.26, 10.68, 16.23], [-1.26, 13.34, 17.48], [2.52, 1.78, 17.48], [-2.51, 11.54, 18.76], [-1.26, 10.71, 18.76], [-1.26, 13.25, 19.86], [2.51, 1.89, 19.84], [3.77, 3.25, 6.54], [-2.52, 11.87, 6.54], [1.26, 2.65, 7.46], [-0.0, 1.8, 7.46], [-0.0, 0.89, 8.68], [-3.78, 10.68, 8.68], [1.26, 2.67, 9.94], [0.0, 1.78, 9.94], [0.0, 0.89, 11.19], [-3.77, 10.68, 11.19], [1.26, 2.67, 12.45], [0.0, 1.78, 12.45], [-0.0, 0.89, 13.71], [-3.77, 10.68, 13.71], [1.26, 2.67, 14.97], [0.0, 1.78, 14.97], [0.0, 0.89, 16.23], [-3.77, 10.68, 16.23], [1.26, 2.67, 17.48], [-0.0, 1.78, 17.48], [-0.0, 0.86, 18.76], [-3.77, 10.71, 18.76], [1.26, 2.56, 19.85], [-0.0, 1.88, 19.85], [1.26, 3.25, 6.54], [-0.0, 1.2, 6.54], [1.26, 6.21, 7.46], [-0.0, 5.36, 7.46], [-0.0, 4.44, 8.68], [1.26, 3.56, 8.68], [1.26, 6.23, 9.94], [0.0, 5.34, 9.94], [0.0, 4.45, 11.19], [1.26, 3.56, 11.19], [1.26, 6.23, 12.45], [0.0, 5.34, 12.45], [-0.0, 4.45, 13.71], [1.26, 3.56, 13.71], [1.26, 6.23, 14.97], [0.0, 5.34, 14.97], [0.0, 4.45, 16.23], [1.26, 3.56, 16.23], [1.25, 6.23, 17.48], [-0.0, 5.34, 17.48], [-0.0, 4.41, 18.76], [1.25, 3.59, 18.77], [1.25, 6.11, 19.83], [-0.0, 5.43, 19.86], [1.26, 6.81, 6.54], [-0.0, 4.76, 6.54], [1.26, 9.77, 7.46], [-0.0, 8.91, 7.46], [-0.0, 8.0, 8.68], [1.26, 7.12, 8.68], [1.26, 9.79, 9.94], [0.0, 8.9, 9.94], [0.0, 8.01, 11.19], [1.26, 7.12, 11.19], [1.26, 9.79, 12.45], [0.0, 8.9, 12.45], [-0.0, 8.01, 13.71], [1.26, 7.12, 13.71], [1.26, 9.79, 14.97], [0.0, 8.9, 14.97], [0.0, 8.01, 16.23], [1.26, 7.12, 16.23], [1.26, 9.79, 17.48], [-0.0, 8.89, 17.48], [-0.0, 7.97, 18.77], [1.25, 7.14, 18.77], [1.26, 9.67, 19.84], [-0.01, 9.01, 19.83], [1.26, 10.37, 6.54], [-0.0, 8.31, 6.54], [-3.77, 9.77, 7.46], [-0.0, 12.47, 7.46], [-0.0, 11.56, 8.68], [1.26, 10.68, 8.68], [-3.78, 9.79, 9.94], [0.0, 12.45, 9.94], [-0.0, 11.57, 11.19], [1.26, 10.68, 11.19], [-3.77, 9.79, 12.45], [0.0, 12.46, 12.45], [-0.0, 11.57, 13.71], [1.26, 10.68, 13.71], [-3.77, 9.79, 14.97], [0.0, 12.46, 14.97], [-0.0, 11.57, 16.23], [1.26, 10.68, 16.23], [-3.78, 9.79, 17.47], [0.0, 12.46, 17.48], [0.0, 11.54, 18.77], [1.26, 10.71, 18.78], [-3.77, 9.7, 19.87], [-0.01, 12.58, 19.83], [-3.78, 10.37, 6.54], [-0.0, 11.87, 6.54], [3.77, 6.21, 7.46], [2.52, 5.36, 7.46], [2.52, 4.44, 8.68], [3.77, 3.56, 8.68], [3.77, 6.23, 9.94], [2.52, 5.34, 9.94], [2.52, 4.45, 11.19], [3.77, 3.56, 11.19], [-1.26, 2.67, 12.45], [2.52, 5.34, 12.45], [2.52, 4.45, 13.71], [3.77, 3.56, 13.71], [-1.26, 2.67, 14.97], [2.52, 5.34, 14.97], [2.52, 4.45, 16.23], [3.77, 3.56, 16.23], [3.77, 6.22, 17.48], [2.51, 5.34, 17.48], [2.51, 4.41, 18.76], [3.78, 3.59, 18.76], [3.77, 6.12, 19.83], [2.51, 5.43, 19.87], [-1.26, 3.25, 6.54], [2.52, 4.76, 6.54], [-1.26, 6.21, 7.46], [-2.52, 5.36, 7.46], [2.52, 8.0, 8.68], [-1.26, 3.56, 8.68], [-1.26, 6.23, 9.94], [2.52, 8.9, 9.94], [2.52, 8.01, 11.19], [-1.26, 3.56, 11.19], [-1.26, 6.23, 12.45], [-2.52, 5.34, 12.45], [2.52, 8.01, 13.71], [-1.26, 3.56, 13.71], [-1.26, 6.23, 14.97], [-2.52, 5.34, 14.97], [2.52, 8.01, 16.23], [-1.26, 3.56, 16.23], [-1.26, 6.23, 17.49], [2.51, 8.9, 17.48], [2.51, 7.98, 18.76], [-1.26, 3.6, 18.77], [-1.27, 6.11, 19.83], [-2.52, 5.43, 19.86], [-1.26, 6.81, 6.54], [2.52, 8.31, 6.54], [1.53, 10.44, 44.66], [1.12, 6.08, 44.39], [0.84, 1.55, 44.19], [-0.51, 12.64, 43.14], [-1.45, 4.39, 42.72], [2.59, 4.27, 41.63], [-2.38, 10.05, 41.88], [1.48, 10.22, 40.88], [0.38, 6.68, 40.28], [-0.59, 3.14, 39.43], [-0.59, 12.62, 39.41], [-1.55, 9.08, 38.61], [2.39, 4.35, 37.89], [-3.61, 11.49, 37.08], [1.42, 10.29, 37.06], [0.41, 6.75, 36.29], [-0.63, 3.18, 35.51], [3.38, 3.21, 34.73], [-1.65, 9.13, 34.72], [-2.62, 5.59, 33.91], [-3.7, 11.53, 33.19], [0.36, 11.55, 32.38], [0.36, 6.79, 32.36], [-0.65, 3.26, 31.59], [3.34, 3.25, 30.81], [-2.71, 10.39, 30.04], [2.32, 9.19, 30.02], [1.35, 5.65, 29.21], [0.27, 11.6, 28.49], [-0.7, 8.06, 27.69], [-0.7, 3.3, 27.66], [3.31, 3.26, 26.65], [-2.86, 10.37, 26.17], [1.09, 10.44, 25.11], [1.29, 5.67, 25.18], [0.27, 2.16, 24.58], [-0.94, 7.97, 24.11], [-1.85, 4.76, 22.56], [3.11, 3.96, 22.33], [-2.69, 10.62, 22.37]], "relaxed_positions_A": [[-1.26, 9.77, 7.46], [-2.52, 8.91, 7.46], [-2.52, 8.0, 8.68], [-1.26, 7.12, 8.68], [-1.26, 9.79, 9.94], [-2.52, 8.9, 9.94], [-2.52, 8.01, 11.19], [-1.26, 7.12, 11.19], [-1.26, 9.79, 12.45], [-2.52, 8.9, 12.45], [-2.52, 8.01, 13.71], [-1.26, 7.12, 13.71], [-1.26, 9.79, 14.97], [-2.52, 8.9, 14.97], [-2.52, 8.01, 16.23], [-1.26, 7.12, 16.23], [-1.27, 9.79, 17.49], [-2.52, 8.9, 17.48], [-2.52, 7.97, 18.77], [-1.26, 7.15, 18.76], [-1.27, 9.69, 19.89], [-2.52, 8.99, 19.85], [-1.26, 10.37, 6.54], [-2.52, 8.31, 6.54], [-1.26, 13.33, 7.46], [2.52, 1.8, 7.46], [-2.52, 11.56, 8.68], [-1.26, 10.68, 8.68], [-1.26, 13.35, 9.94], [-2.52, 12.45, 9.94], [-2.52, 11.57, 11.19], [-1.26, 10.68, 11.19], [3.77, 2.67, 12.45], [2.52, 1.78, 12.45], [-2.52, 11.57, 13.71], [-1.26, 10.68, 13.71], [3.77, 2.67, 14.97], [2.52, 1.78, 14.97], [-2.52, 11.57, 16.23], [-1.26, 10.68, 16.23], [-1.26, 13.35, 17.48], [2.52, 1.78, 17.48], [-2.52, 11.54, 18.77], [-1.26, 10.7, 18.77], [-1.26, 13.28, 19.91], [2.52, 1.88, 19.86], [3.77, 3.25, 6.54], [-2.52, 11.87, 6.54], [1.26, 2.65, 7.46], [-0.0, 1.8, 7.46], [-0.0, 0.89, 8.68], [-3.78, 10.68, 8.68], [1.26, 2.67, 9.94], [0.0, 1.78, 9.94], [0.0, 0.89, 11.19], [-3.77, 10.68, 11.19], [1.26, 2.67, 12.45], [0.0, 1.78, 12.45], [0.0, 0.89, 13.71], [-3.77, 10.68, 13.71], [1.26, 2.67, 14.97], [0.0, 1.78, 14.97], [0.0, 0.89, 16.23], [-3.77, 10.68, 16.23], [1.26, 2.66, 17.48], [-0.0, 1.78, 17.48], [-0.01, 0.86, 18.76], [-3.78, 10.71, 18.77], [1.26, 2.58, 19.87], [0.0, 1.87, 19.86], [1.26, 3.25, 6.54], [-0.0, 1.2, 6.54], [1.26, 6.21, 7.46], [-0.0, 5.36, 7.46], [-0.0, 4.44, 8.68], [1.26, 3.56, 8.68], [1.26, 6.23, 9.94], [0.0, 5.34, 9.94], [0.0, 4.45, 11.19], [1.26, 3.56, 11.19], [1.26, 6.23, 12.45], [0.0, 5.34, 12.45], [0.0, 4.45, 13.71], [1.26, 3.56, 13.71], [1.26, 6.23, 14.97], [0.0, 5.34, 14.97], [0.0, 4.45, 16.23], [1.26, 3.56, 16.23], [1.26, 6.22, 17.48], [0.01, 5.34, 17.48], [-0.0, 4.42, 18.77], [1.26, 3.59, 18.76], [1.26, 6.13, 19.86], [0.0, 5.43, 19.87], [1.26, 6.81, 6.54], [-0.0, 4.76, 6.54], [1.26, 9.77, 7.46], [-0.0, 8.91, 7.46], [-0.0, 8.0, 8.68], [1.26, 7.12, 8.68], [1.26, 9.79, 9.94], [0.0, 8.9, 9.94], [0.0, 8.01, 11.19], [1.26, 7.12, 11.19], [1.26, 9.79, 12.45], [0.0, 8.9, 12.45], [0.0, 8.01, 13.71], [1.26, 7.12, 13.71], [1.26, 9.79, 14.97], [0.0, 8.9, 14.97], [0.0, 8.01, 16.23], [1.26, 7.12, 16.23], [1.26, 9.78, 17.48], [-0.01, 8.9, 17.48], [0.0, 7.98, 18.76], [1.26, 7.14, 18.77], [1.25, 9.68, 19.87], [-0.01, 8.98, 19.87], [1.26, 10.37, 6.54], [-0.0, 8.31, 6.54], [-3.77, 9.77, 7.46], [-0.0, 12.47, 7.46], [-0.0, 11.56, 8.68], [1.26, 10.68, 8.68], [-3.78, 9.79, 9.94], [0.0, 12.45, 9.94], [0.0, 11.57, 11.19], [1.26, 10.68, 11.19], [-3.77, 9.79, 12.45], [0.0, 12.46, 12.45], [0.0, 11.57, 13.71], [1.26, 10.68, 13.71], [-3.77, 9.79, 14.97], [0.0, 12.46, 14.97], [0.0, 11.57, 16.23], [1.26, 10.68, 16.23], [-3.78, 9.79, 17.49], [-0.0, 12.46, 17.49], [-0.0, 11.53, 18.77], [1.26, 10.69, 18.77], [-3.79, 9.69, 19.88], [-0.01, 12.56, 19.85], [-3.78, 10.37, 6.54], [-0.0, 11.87, 6.54], [3.77, 6.21, 7.46], [2.52, 5.36, 7.46], [2.52, 4.44, 8.68], [3.77, 3.56, 8.68], [3.77, 6.23, 9.94], [2.52, 5.34, 9.94], [2.52, 4.45, 11.19], [3.77, 3.56, 11.19], [-1.26, 2.67, 12.45], [2.52, 5.34, 12.45], [2.52, 4.45, 13.71], [3.77, 3.56, 13.71], [-1.26, 2.67, 14.97], [2.52, 5.34, 14.97], [2.52, 4.45, 16.23], [3.77, 3.56, 16.23], [3.77, 6.23, 17.48], [2.52, 5.34, 17.48], [2.52, 4.42, 18.76], [3.77, 3.58, 18.76], [3.78, 6.14, 19.88], [2.52, 5.43, 19.87], [-1.26, 3.25, 6.54], [2.52, 4.76, 6.54], [-1.26, 6.21, 7.46], [-2.52, 5.36, 7.46], [2.52, 8.0, 8.68], [-1.26, 3.56, 8.68], [-1.26, 6.23, 9.94], [2.52, 8.9, 9.94], [2.52, 8.01, 11.19], [-1.26, 3.56, 11.19], [-1.26, 6.23, 12.45], [-2.52, 5.34, 12.45], [2.52, 8.01, 13.71], [-1.26, 3.56, 13.71], [-1.26, 6.23, 14.97], [-2.52, 5.34, 14.97], [2.52, 8.01, 16.23], [-1.26, 3.56, 16.23], [-1.25, 6.22, 17.48], [2.52, 8.9, 17.48], [2.52, 7.98, 18.76], [-1.26, 3.58, 18.77], [-1.26, 6.13, 19.86], [-2.52, 5.43, 19.87], [-1.26, 6.81, 6.54], [2.52, 8.31, 6.54], [1.73, 10.52, 44.6], [1.32, 6.16, 44.34], [1.03, 1.62, 44.14], [-0.31, 12.72, 43.09], [-1.25, 4.46, 42.66], [2.79, 4.35, 41.58], [-2.18, 10.12, 41.82], [1.68, 10.3, 40.83], [0.58, 6.75, 40.22], [-0.39, 3.22, 39.38], [-0.39, 12.69, 39.36], [-1.36, 9.16, 38.55], [2.59, 4.42, 37.83], [-3.41, 11.56, 37.03], [1.62, 10.36, 37.01], [0.61, 6.83, 36.23], [-0.43, 3.26, 35.45], [3.58, 3.29, 34.68], [-1.45, 9.2, 34.66], [-2.42, 5.66, 33.85], [-3.51, 11.61, 33.14], [0.56, 11.63, 32.33], [0.56, 6.87, 32.31], [-0.46, 3.33, 31.54], [3.54, 3.33, 30.75], [-2.52, 10.47, 29.98], [2.52, 9.27, 29.97], [1.55, 5.73, 29.16], [0.46, 11.67, 28.44], [-0.5, 8.14, 27.63], [-0.5, 3.38, 27.61], [3.5, 3.36, 26.7], [-2.7, 10.52, 26.23], [1.16, 10.73, 25.0], [1.51, 5.76, 25.29], [0.43, 2.22, 24.54], [-0.73, 8.07, 23.99], [-1.51, 4.67, 22.62], [3.08, 3.92, 22.43], [-2.65, 10.73, 22.39]], "largest_force_eV_per_A": 0.2}, "spins_of_the_dangling_bonds": ["from a start with alternating spins, and in our DFT code's spheres, the 16 atoms with dangling bonds on C's joining face keep 0.26 µB, of both signs, when it's bare, and 0.02 to 0.22 µB, of both signs, in the joined cell", "spin on the dangling bonds of its joining face lowers C's bare slab by 0.30 J/m², once it's relaxed again", "starting the dangling bonds with spin lowers the joined cell by 0.15 J/m², once it's relaxed again"], "notes_on_the_results": {"warnings": ["Alone, the slab of C has states deep in its gap, as a face that isn't fully reconstructed does. Its bare levels, the dipole and the work may therefore be far from a real surface's, and so may the line-up where the crystals hardly bond.", "The joined cell has next to no gap in r²SCAN, so the offsets depend on how the states there are filled.", "Relaxation hadn't settled in the joined cell (0.20 eV/Å).", "The dangling bonds' spins were started only in the collinear ways that the method names, on structures that were found without them. r²SCAN often favours magnetism too much, and the real face may have none."], "why_null": "Values of valence_offset_eV, conduction_offset_eV, work_of_separation_J_per_m2, shortest_distance_across_A, interface_dipole_eV, alignment and bonding that aren't known to be sound are left out."}, "run_times": ["structure search with the learned potential PET-MAD and D3 (232 atoms): 948 s on 16 vCPUs (AMD EPYC).", "r²SCAN+rVV10 potentials and edges of a bulk crystal in our DFT code, 2 runs (2 to 8 atoms): 6 to 7 s each on 16 vCPUs (AMD EPYC).", "HSE06 band edges of a bulk crystal in our DFT code, 2 runs (2 to 8 atoms): 4 to 23 s each on 16 vCPUs (AMD EPYC, Intel Xeon).", "r²SCAN+rVV10 relaxation of a slab in our DFT code, 3 runs (40 to 232 atoms): 32 to 2,007 s each on 16 vCPUs (Intel Xeon).", "r²SCAN+rVV10 single point of a slab in our DFT code, 3 runs (40 to 232 atoms): 40 to 179 s each on 16 vCPUs (Intel Xeon).", "r²SCAN+rVV10 single point of a slab, from further starts of its spins, in our DFT code, 4 runs (192 to 232 atoms): 109 to 1,415 s each on 16 vCPUs (Intel Xeon).", "r²SCAN+rVV10 relaxation of a slab, from further starts of its spins, in our DFT code, 5 runs (192 to 232 atoms): 810 to 3,729 s each on 16 vCPUs (AMD EPYC, Intel Xeon).", "HSE06 band edges of C, at listed points and over the zone, in our DFT code (2 atoms): 6 s on 16 vCPUs (AMD EPYC).", "HSE06 band edges of K₃Sb, at listed points and over the zone, in our DFT code (8 atoms): 12 s on 16 vCPUs (Intel Xeon)."]}